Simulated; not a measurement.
{"film": "amorphous InGaZnO₄ (cooled at 270 K/ps)", "defect": "an oxygen vacancy", "series": "Oxygen vacancies in amorphous InGaZnO₄ (cooled at 270 K/ps), from site to site", "method": "Plane-wave PAW DFT in our DFT code, at the one k-point (¼, ¼, ¼) and at the film's own fixed lattice. r²SCAN found the structures, with the middle of a smooth cutoff at 330 eV in the searches and then at 540 eV. HSE06, DD-PBE0 and HISS are single points at those structures, at 510 eV. DD-PBE0 has 1/ε∞ = 0.279 of exact exchange, by the film's calculated ε∞, and HISS is a double range-separated hybrid. An even number of electrons was relaxed without spin, and then tested for a lower magnetic state in r²SCAN, but in the hybrids only at saddles with a narrow gap. \"HSE06, relaxed\" is no single point, but has each structure converged again in HSE06. At each charge DFT relaxed starting structures about the site, and for a full shell that stayed there a learned potential proposed more. The lowest form at the site was taken, which needn't be the lowest in the cell. Where hops were searched, it then settled, step by step, into any lower minimum that it reaches with its electrons kept, either over less than 0.2 eV or, if that minimum is no hop away, by a way no higher than its lowest hop. Values are for the settled form unless they say otherwise. A vacancy lies at that O site of the perfect film which is left over when all O are matched to those by the least movement, so it can move while trapped electrons stay on some of the same metals. An ionised one often settles at another site, and its main level then includes that move. Annealing, which wasn't done, would let an ionised one find lower sites and the glass close up further about it, and so raise its levels. A hop moves an O or H by over 1.5 Å to another site, or changes what an H is bonded to. It keeps any trapped electrons at every minimum and saddle on its way, and in r²SCAN has a barrier back of at least 0.15 eV. Its barrier is r²SCAN's highest saddle over the start, with no zero-point energy or correction for images. Where it has several, those within 0.1 eV of that one were tested too, and some lower ones, as where its prefactor is large. Its rate adds the waiting time over any of them that lengthens the wait by a quarter or more in some method. An untested one may still be the slowest. A rate is along that one way, and counts no time in any minimum but the start. A hop's end may fall further. A single hop may be undone, so these aren't the activation energies of diffusion. Climbing-image nudged elastic bands (NEBs) ran towards the likeliest neighbouring minima. A saddle was sought at each hump, and any that converged was relaxed down both sides, until saddles, or NEBs with no hump, joined the two ends, or a few rounds had run. The lowest hops found are given, with each sort of end in turn. Rates are from harmonic transition-state theory with quantum modes and no thermal expansion, times Skodje and Truhlar's tunnelling factor for a parabolic barrier. A prefactor is one saddle's rate divided by exp(−barrier/kT), so it includes the zero-point energy, which the barrier leaves out. Every method's rate has r²SCAN's prefactor, in which any other mode within 15 cm⁻¹ of zero counts as 15. The modes are the whole cell's, at the lower cutoff. Structures and charges are r²SCAN's. In, Ga and Zn count as bonded to O within 2.65, 2.35 and 2.5 Å, and to H within 2.45, 2.2 and 2.25. A bond to O is broken or made if it passes that by 0.15 Å on both sides. Coordinates are in Å from the O, the vacant site, the H or the middle of two H.", "film's_making": "The film is modelled by 8 cubic, periodic and stoichiometric cells of 168 atoms, with no surface and no hydrogen of their own. A learned potential cooled each from a melt, at 270 K/ps from 1,900 to 700 K, at no pressure. r²SCAN relaxed the cells to zero pressure, though a cube keeps a shear stress of about 1 GPa, and aged them: it put a vacancy (neutral, and +2) or a proton at each O, or a hydride beside each metal atom, relaxed, undid that and relaxed again, and kept any form that was over 0.04 eV lower with no O–O or metal–metal bond. A wider search can still find lower ones. A sputtered or ALD film isn't made so, and its structure may differ.", "known_errors": "At 34 sites r²SCAN's search was repeated with twice the effort and another seed. Of their 50 lowest barriers, 37 stayed within 0.05 eV. The rest moved by a median of 24%, and three several-fold, mostly as the defect began in another form. At the full cutoff and with opposite finite differences, 12 hops' r²SCAN prefactors moved by 0.08 of a decade (root mean square; 20%), but the harmonic approximation itself wasn't tested. Converged again in cells eight times as large, in r²SCAN at the lower cutoff, 61 barriers moved by 0.10 eV (root mean square; 12% of their mean), and most where the defect rearranges the film widely. Nine more had saddles whose filled level lay over r²SCAN's conduction edge or within 0.3 eV of it, and at least four of those ionised. Even with their electrons kept at the defect, the nine fell by 25% on average (17% in HSE06 at those structures), and two by over 75%. At the same structures, 31 r²SCAN barriers differed in VASP by 0.05 eV (root mean square; 6%). Against the RPA at the same structures, 36 barriers of defects with H were on average 12% lower in r²SCAN, and 7 to 8% in HSE06 and DD-PBE0, while HISS's scattered by 12%. For 24 of bare vacancies, the root mean square difference was 5% in HSE06 and DD-PBE0, 10% in r²SCAN and 14% in HISS. ", "lab_check": "We found no measured barrier or rate that is known to be this defect's, so these values are unchecked. Models of films' anneals and transistors' drift that were built on like calculations have missed their tests against measurements.", "cell": {"atoms": "In24 Ga24 Zn24 O96", "side_Å": 13.06, "film's_density_g/cm³": 5.75}, "site": "cell 1, site 118 (In2GaZn), an O that was chosen at random, apart from its cell's others", "charges": [{"charge": "+2", "start": {"vacant_O_site_in_the_perfect_film,_which_isn't_the_chosen_one": {"its_metals_(and_how_many_O_each_has)": "Ga at 1.83 Å (4 O), Zn at 1.93 Å (4 O), In at 2.10 Å (5 O)", "Bader_charge_e": -1.29, "electron's_potential_energy_over_the_mean_at_O_eV": 0.26}}, "search": "18 relaxations at neighbouring places, 57 NEBs and 58 saddles, after pooling with another search in this cell", "hops": [{"hop": "the vacancy moves", "saddles_on_the_way": 1, "at_the_highest": "a rearrangement on the way", "film's_change": {"furthest_move": "O by 1.73 Å", "move_over_0.5_Å": "2 O and 1 Ga", "bonds_broken": "1 In–O and 1 Ga–O", "bonds_made": "1 Ga–O"}, "saddle": {"its_unstable_mode_moves_most": "O", "moving_O's_metals": "In at 2.06 Å (4 O), In at 2.12 Å (5 O)", "atoms_within_3.5_Å_of_the_moving_O_xyz": "O 0.00 0.00 0.00; In -2.02 0.35 0.06; In 0.47 -1.29 1.61; Ga 0.82 -1.61 -1.71; O 1.26 -2.30 -0.09; O 0.04 -0.35 -2.80; O -1.62 2.05 1.31; In 0.17 2.89 0.41; Ga 0.66 1.35 -2.60; O -2.37 -0.35 1.97; O -0.29 2.65 -1.63; O -2.61 0.87 -1.77; O -0.06 -0.12 3.29; O 2.39 1.13 -2.00; Ga -1.47 0.97 2.91", "imaginary_wavenumber_cm⁻¹": 116}, "end": {"metals_about_the_emptied_site": "In3"}, "end_over_the_start_eV": {"r²SCAN": 0.09, "HSE06": 0.11, "DD-PBE0": 0.11, "HISS": 0.05, "HSE06, relaxed": 0.11}, "barrier_eV": {"r²SCAN": 0.29, "HSE06": 0.31, "DD-PBE0": 0.31, "HISS": 0.31, "HSE06, relaxed": 0.3}, "barrier's_range_across_methods": {"eV": 0.02, "percent_of_their_mean": 8}, "zero-point_change_eV": 0.0, "rates": {"100 °C": {"prefactor_THz": 3.6, "log10_of_the_rate_per_second": {"r²SCAN": 8.7, "HSE06": 8.4, "DD-PBE0": 8.4, "HISS": 8.3, "HSE06, relaxed": 8.5}, "range_in_decades": 0.3}, "250 °C": {"prefactor_THz": 3.8, "log10_of_the_rate_per_second": {"r²SCAN": 9.8, "HSE06": 9.6, "DD-PBE0": 9.6, "HISS": 9.6, "HSE06, relaxed": 9.7}, "range_in_decades": 0.2}, "400 °C": {"prefactor_THz": 3.9, "log10_of_the_rate_per_second": {"r²SCAN": 10.4, "HSE06": 10.3, "DD-PBE0": 10.3, "HISS": 10.2, "HSE06, relaxed": 10.3}, "range_in_decades": 0.2}}}, {"hop": "the vacancy moves", "saddles_on_the_way": 1, "film's_change": {"furthest_move": "O by 2.31 Å", "move_over_0.5_Å": "5 O and 2 Zn", "bonds_broken": "3 In–O and 2 Zn–O", "bonds_made": "3 In–O, 3 Ga–O and 3 Zn–O"}, "saddle": {"its_unstable_mode_moves_most": "O", "moving_O's_metals": "In at 2.03 Å (4 O), Zn at 2.06 Å (4 O), Ga at 2.08 Å (5 O), Zn at 2.38 Å (4 O)", "atoms_within_3.5_Å_of_the_moving_O_xyz": "O 0.00 0.00 0.00; In -0.29 -0.12 2.00; Zn -0.38 -1.92 -0.66; Ga 1.90 0.68 -0.50; Zn -0.72 2.26 0.21; O 1.19 2.24 0.45; O -2.18 -1.70 -0.03; O 2.30 -1.04 -1.18; O 1.77 0.03 2.40; O -0.34 -1.84 -2.54; O 1.95 1.78 -2.02; Ga 2.42 -2.30 0.17; Ga -3.12 -0.74 -1.28", "imaginary_wavenumber_cm⁻¹": 36}, "end": {"metals_about_the_emptied_site": "InZn3"}, "end_over_the_start_eV": {"r²SCAN": 0.29, "HSE06": 0.39, "DD-PBE0": 0.43, "HISS": 0.63, "HSE06, relaxed": 0.4}, "barrier_eV": {"r²SCAN": 0.77, "HSE06": 0.92, "DD-PBE0": 0.98, "HISS": 1.2, "HSE06, relaxed": 0.92}, "barrier's_range_across_methods": {"eV": 0.42, "percent_of_their_mean": 44}, "zero-point_change_eV": -0.08, "rates": {"100 °C": {"prefactor_THz": 93.0, "log10_of_the_rate_per_second": {"r²SCAN": 3.5, "HSE06": 1.5, "DD-PBE0": 0.8, "HISS": -2.2, "HSE06, relaxed": 1.6}, "range_in_decades": 5.7}, "250 °C": {"prefactor_THz": 67.0, "log10_of_the_rate_per_second": {"r²SCAN": 6.4, "HSE06": 5.0, "DD-PBE0": 4.4, "HISS": 2.3, "HSE06, relaxed": 5.0}, "range_in_decades": 4.1}, "400 °C": {"prefactor_THz": 58.0, "log10_of_the_rate_per_second": {"r²SCAN": 8.0, "HSE06": 6.9, "DD-PBE0": 6.5, "HISS": 4.8, "HSE06, relaxed": 6.9}, "range_in_decades": 3.2}}}, {"hop": "the vacancy moves", "saddles_on_the_way": 1, "film's_change": {"furthest_move": "O by 1.98 Å", "move_over_0.5_Å": "4 O and 1 Ga", "bonds_broken": "1 Ga–O", "bonds_made": "1 In–O and 1 Ga–O"}, "saddle": {"its_unstable_mode_moves_most": "O", "moving_O's_metals": "Zn at 1.88 Å (4 O), Zn at 1.93 Å (4 O), In at 2.23 Å (5 O)", "atoms_within_3.5_Å_of_the_moving_O_xyz": "O 0.00 0.00 0.00; Zn -1.26 -1.12 0.82; Zn 1.37 0.38 -1.30; In 0.99 1.53 1.28; Ga -1.09 1.41 -1.62; O 0.58 2.23 -0.74; O -0.43 -1.82 2.53; O -2.99 -0.44 1.26; O 1.37 -0.12 -3.09; O -1.44 -3.04 0.38; O 1.02 0.66 3.23; O -2.25 0.31 -2.63", "imaginary_wavenumber_cm⁻¹": 150}, "end": {"metals_about_the_emptied_site": "GaZn2"}, "end_over_the_start_eV": {"r²SCAN": 0.31, "HSE06": 0.5, "DD-PBE0": 0.54, "HISS": 0.72, "HSE06, relaxed": 0.5}, "barrier_eV": {"r²SCAN": 0.9, "HSE06": 1.09, "DD-PBE0": 1.12, "HISS": 1.28, "HSE06, relaxed": 1.09}, "barrier's_range_across_methods": {"eV": 0.38, "percent_of_their_mean": 35}, "zero-point_change_eV": -0.06, "rates": {"100 °C": {"prefactor_THz": 44.0, "log10_of_the_rate_per_second": {"r²SCAN": 1.5, "HSE06": -1.0, "DD-PBE0": -1.5, "HISS": -3.7, "HSE06, relaxed": -1.1}, "range_in_decades": 5.1}, "250 °C": {"prefactor_THz": 35.0, "log10_of_the_rate_per_second": {"r²SCAN": 4.9, "HSE06": 3.1, "DD-PBE0": 2.7, "HISS": 1.2, "HSE06, relaxed": 3.1}, "range_in_decades": 3.7}, "400 °C": {"prefactor_THz": 31.0, "log10_of_the_rate_per_second": {"r²SCAN": 6.7, "HSE06": 5.4, "DD-PBE0": 5.1, "HISS": 3.9, "HSE06, relaxed": 5.3}, "range_in_decades": 2.8}}}, {"hop": "the vacancy moves", "saddles_on_the_way": 3, "at_the_highest": "a rearrangement on the way", "film's_change": {"furthest_move": "O by 2.92 Å", "move_over_0.5_Å": "8 O, 3 Ga, 1 In and 2 Zn", "bonds_broken": "5 In–O, 2 Ga–O and 3 Zn–O", "bonds_made": "5 In–O, 2 Ga–O and 4 Zn–O"}, "saddle": {"its_unstable_mode_moves_most": "O", "moving_O's_metals": "Ga at 1.84 Å (4 O), Zn at 2.00 Å (4 O), In at 2.33 Å (6 O)", "atoms_within_3.5_Å_of_the_moving_O_xyz": "O 0.00 0.00 0.00; Ga -1.56 0.06 -0.97; Zn 1.54 -0.31 1.25; In -1.22 0.65 1.88; Ga 1.56 1.23 -1.28; O 2.49 1.19 0.43; O -2.82 0.16 0.35; In -0.66 -2.64 1.04; O 0.82 0.99 2.66; O -1.44 2.50 0.83; O 1.46 -2.18 1.50; O -1.57 -1.20 -2.32; O 1.58 -0.02 -2.61; O 0.16 -2.93 -0.92; O 0.65 2.83 -1.33; O -1.94 1.51 -2.06; O -1.56 -1.42 2.51; In 0.55 -1.83 -2.73", "imaginary_wavenumber_cm⁻¹": 110}, "end": {"metals_about_the_emptied_site": "Ga2Zn"}, "end_over_the_start_eV": {"r²SCAN": 0.46, "HSE06": 0.6, "DD-PBE0": 0.65, "HISS": 0.85, "HSE06, relaxed": 0.59}, "barrier_eV": {"r²SCAN": 0.91, "HSE06": 1.05, "DD-PBE0": 1.1, "HISS": 1.31, "HSE06, relaxed": 1.06}, "barrier's_range_across_methods": {"eV": 0.4, "percent_of_their_mean": 37}, "zero-point_change_eV": -0.09, "other_saddles_that_slow_it": [{"over_r²SCAN's_highest_eV": {"r²SCAN": -0.08, "HSE06": -0.08, "DD-PBE0": -0.08, "HISS": -0.09}, "imaginary_wavenumber_cm⁻¹": 106, "zero-point_change_eV": -0.09, "prefactor_THz": {"100 °C": 420.0, "250 °C": 310.0, "400 °C": 270.0}}], "rates": {"100 °C": {"prefactor_THz": 580.0, "log10_of_the_rate_per_second": {"r²SCAN": 2.5, "HSE06": 0.5, "DD-PBE0": -0.2, "HISS": -3.0, "HSE06, relaxed": 0.4}, "range_in_decades": 5.4}, "250 °C": {"prefactor_THz": 410.0, "log10_of_the_rate_per_second": {"r²SCAN": 5.8, "HSE06": 4.4, "DD-PBE0": 3.9, "HISS": 1.9, "HSE06, relaxed": 4.3}, "range_in_decades": 3.9}, "400 °C": {"prefactor_THz": 350.0, "log10_of_the_rate_per_second": {"r²SCAN": 7.6, "HSE06": 6.6, "DD-PBE0": 6.2, "HISS": 4.6, "HSE06, relaxed": 6.5}, "range_in_decades": 3.0}}, "notes": ["Its rates count the other saddle given too, while the barrier and the prefactor beside them are those of r²SCAN's highest alone. A height over it is from single points at both saddles, as the search left them, with spin tested only at a narrow gap. Relaxed HSE06 takes HSE06's."]}]}, {"charge": "0", "start": {"vacant_O_site_in_the_perfect_film": {"its_metals_(and_how_many_O_each_has)": "Ga at 1.83 Å (4 O), Zn at 2.02 Å (4 O), In at 2.14 Å (5 O), In at 2.21 Å (6 O)", "Bader_charge_e": -1.29, "electron's_potential_energy_over_the_mean_at_O_eV": -0.36}, "trapped_electrons": {"of_the_highest_filled_level": "Ga with 3 O has 18% (and gains 0.66 e), In with 4 O has 10% (and gains 0.38 e)", "closest_of_those_metals": "Ga–In at 2.88 Å, against 3.31 in the perfect film"}}, "search": "13 relaxations at neighbouring places, 12 NEBs and 11 saddles", "ionising": "It can give electrons to the conduction band. In r²SCAN the lowest such way found has its top 0.45 eV over the start. That is only an upper bound, and has no rate, since the band lies well over its true edge at this k-point. That way is lower than any hop that was found at this charge, so in r²SCAN it would probably ionise first.", "hops": [{"hop": "the vacancy moves", "saddles_on_the_way": 1, "film's_change": {"furthest_move": "O by 3.07 Å", "move_over_0.5_Å": "1 O", "bonds_broken": "2 In–O and 1 Zn–O", "bonds_made": "1 In–O, 1 Ga–O and 1 Zn–O"}, "saddle": {"its_unstable_mode_moves_most": "O", "moving_O's_metals": "Ga at 1.96 Å (4 O), In at 2.09 Å (5 O), Zn at 2.24 Å (4 O), In at 2.25 Å (6 O)", "atoms_within_3.5_Å_of_the_moving_O_xyz": "O 0.00 0.00 0.00; Ga -1.15 1.52 -0.47; In -0.55 -0.93 1.78; Zn 1.59 1.31 0.87; In 0.81 -0.14 -2.10; O -1.54 0.43 -1.95; O 1.81 1.45 -1.08; O 1.67 -0.44 1.99; In -1.92 -1.57 -1.40; O -2.39 -1.45 0.67; Zn 2.53 -1.49 0.66; O -0.34 -1.86 -2.71; O -2.84 1.85 0.20; O -1.62 0.30 3.06; O -0.86 2.91 -1.73", "imaginary_wavenumber_cm⁻¹": 102}, "end": {"trapped_electrons": {"of_the_highest_filled_level": "Zn with 3 O has 19% (and gains 0.43 e), In with 5 O has 16% (and gains 0.52 e)", "closest_of_those_metals": "Zn–In at 2.72 Å, against 3.12 in the perfect film"}, "metals_about_the_emptied_site": "In3Zn"}, "end_over_the_start_eV": {"r²SCAN": -0.37, "HSE06": -0.36, "DD-PBE0": -0.36, "HISS": -0.41, "HSE06, relaxed": -0.36}, "barrier_eV": {"r²SCAN": 1.66, "HSE06": 1.69, "DD-PBE0": 1.77, "HISS": 1.93, "HSE06, relaxed": 1.7}, "barrier's_range_across_methods": {"eV": 0.28, "percent_of_their_mean": 16}, "zero-point_change_eV": -0.02, "rates": {"100 °C": {"prefactor_THz": 56.0, "log10_of_the_rate_per_second": {"HSE06": -9.1, "DD-PBE0": -10.1, "HISS": -12.4}, "range_in_decades": 3.3}, "250 °C": {"prefactor_THz": 61.0, "log10_of_the_rate_per_second": {"HSE06": -2.5, "DD-PBE0": -3.2, "HISS": -4.8}, "range_in_decades": 2.3}, "400 °C": {"prefactor_THz": 62.0, "log10_of_the_rate_per_second": {"HSE06": 1.1, "DD-PBE0": 0.6, "HISS": -0.7}, "range_in_decades": 1.8}}, "notes": ["At the saddle, in r²SCAN and relaxed HSE06, the highest filled level lies over the conduction edge or within 0.3 eV of it, so in a larger cell the band may take its electrons."]}]}], "note_on_the_runs": "A run of rough relaxations has up to four, with the time of all and the steps of the longest.", "run_times": ["rough r²SCAN relaxations of a search, in our DFT code, 10 runs (167 atoms): 194 to 497 s each on 8 vCPUs (AMD EPYC).", "rough r²SCAN bands, with their saddles and descents, in our DFT code, 69 runs (167 atoms): 110 to 1,777 s each on 8 vCPUs (AMD EPYC, AMD EPYC 9755, Intel Xeon).", "a rough r²SCAN saddle and its descents, in our DFT code, 4 runs (167 atoms): 390 to 505 s each on 4 vCPUs (AMD EPYC 9755, Intel Xeon).", "r²SCAN saddle search and single point, in our DFT code, 6 runs (167 atoms): 282 to 553 s each on 8 vCPUs (AMD EPYC, AMD EPYC 9755, Intel Xeon).", "single points in HSE06, DD-PBE0, HISS, with the search for lower states, in our DFT code, 2 runs (167 atoms): 39 s each on one H100.", "HSE06 saddle search and single point, in our DFT code (167 atoms): 28 s on one H100.", "r²SCAN relaxation and single point, in our DFT code, 5 runs (167 atoms): 217 to 314 s each on 8 vCPUs (AMD EPYC, AMD EPYC 9755, Intel Xeon).", "HSE06 relaxation and single point, in our DFT code (167 atoms): 22 s on one H100.", "the whole cell's rough r²SCAN force constants, by finite differences, in our DFT code, 6 runs (167 atoms): 163 to 196 s each on one H200.", "the whole cell's rough r²SCAN force constants, by finite differences, in our DFT code, 2 runs (167 atoms): 168 to 172 s each on one H100.", "single points in HSE06, DD-PBE0, HISS, with the search for lower states, in our DFT code, 8 runs (167 atoms): 39 to 117 s each on one H200.", "HSE06 saddle search and single point, in our DFT code, 4 runs (167 atoms): 28 to 38 s each on one H200.", "HSE06 relaxation and single point, in our DFT code, 4 runs (167 atoms): 24 to 36 s each on one H200.", "single points in r²SCAN, HSE06, DD-PBE0, HISS, with the search for lower states, in our DFT code, 2 runs (167 atoms): 40 to 42 s each on one H100."]}